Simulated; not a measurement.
{"title": "Diffusion of Li through W₂C, as an interstitial", "series": ["Guests in W₂C, between the sites", "Li in conducting carbides, between the sites"], "method": "Plane-wave PAW DFT in our DFT code, in a neutral periodic cell of the ideal crystal, of fixed size, at 0 K, with no zero-point energy or spin–orbit coupling. The learned potential PET-OMat-S 1.0 proposed starting structures, and gives none of the values. r²SCAN relaxed them with quicker settings: a 2×2×2 k-mesh, a smearing of 0.2 eV, coarser grids, larger cores for a host's late metals, and plane waves that fade out around 390 eV. r²SCAN's energies are single points at those structures, on a 6×6×6 mesh (interpolated from a coarser one) with that cutoff at 390 eV and a search for lower electronic and magnetic states, and are extrapolated from a smearing of 0.1 eV to none. PBEsol, RPBE and optB86b-vdW gave single points on the coarse mesh, with spin only where r²SCAN has moments and with those structures stretched to each one's own lattice, and take r²SCAN's correction for the mesh.", "search": "The potential found 13 forms and tried 23 paths between them. r²SCAN then made 15 relaxations, screened the saddles that could matter by single points, and made 6 climbing-image elastic bands, from bent starts. No saddle's vibrations were calculated. The search lets the guest push out a host atom that stays near, but adds no other defect to the ideal crystal. This is diffusion through the perfect lattice, while in a real film grain boundaries are often much faster.", "definitions": "The migration barrier is the highest saddle of the lowest path found on which the guest can travel without end, over the defect's lowest form. The highest saddle over the guest's own element is the solution energy plus the barrier. The guest comes from body-centred cubic Li. The host's formation energy takes its carbon from diamond. A relaxation volume is by how much the defect would swell the crystal at a fixed shape (which the bulk modulus also assumes), and directions are on the conventional cell's three axes.", "known_errors": "Interstitials' barriers in compounds haven't been checked against measurements. In tests, a final mesh 1.6 times as dense moved 9 barriers by 0.01 eV on average (0.4% of their size, and 0.03 eV at most), and 21 vacancies' formation energies by 0.03 eV on average (1.4% of their size, and 0.13 eV at most). Cells of twice the size moved 14 barriers by 0.09 eV on average (3.0% of their size, and 0.39 eV at most), and 12 vacancies' formation energies by 0.07 eV on average (2.3% of their size, and 0.29 eV at most). VASP in our DFT code's place moved 7 barriers by 0.01 eV on average (0.3% of their size, and 0.02 eV at most), and 4 vacancies' formation energies by 0.01 eV on average (0.3% of their size, and 0.02 eV at most). The search can miss a lower path or form. Of 53 routes that a test searched again, twice as hard and with other potentials, 4 ended with a saddle or a resting form over 0.1 eV lower, and 2 with one that much higher, by up to 23% of the barrier. ", "host": {"name": "W₂C", "structure": "ε-Fe₂N type, a hexagonal metal with half its octahedral holes filled", "space_group": "P-31m (162)", "r²SCAN lattice constants, Å": [5.226, 5.226, 4.745], "r²SCAN bulk modulus, GPa": 352, "supercell": "108 sites, at least 11.48 Å from their images", "formation energy, eV per atom": {"r²SCAN": -0.03, "PBEsol": -0.08, "RPBE": -0.05, "optB86b-vdW": -0.07}, "r²SCAN mean Bader charges, e": {"W": 0.89, "C": -1.78}, "r²SCAN chemical potentials, in eV from the pure elements'": {"W-rich": {"W": 0.0, "C": -0.08}, "C-rich": {"W": -0.04, "C": 0.0}}}, "values": {"migration barrier, eV": {"r²SCAN": 1.74, "PBEsol": 1.85, "RPBE": 1.71, "optB86b-vdW": 1.79}, "solution energy, eV": {"r²SCAN": 2.76, "PBEsol": 2.72, "RPBE": 2.79, "optB86b-vdW": 2.62}, "highest saddle over the guest's own element, eV": {"r²SCAN": 4.5, "PBEsol": 4.57, "RPBE": 4.5, "optB86b-vdW": 4.41}, "directions": "That barrier is for travel within the (0 0 1) plane or any equivalent.", "migration barrier in all three dimensions, eV": {"r²SCAN": 1.93, "PBEsol": 2.09, "RPBE": 1.94, "optB86b-vdW": 2.02}, "agreement": "r²SCAN, PBEsol, RPBE and optB86b-vdW put the migration barrier from 1.71 to 1.85 eV, a spread of 8% of r²SCAN's value."}, "rates": {"about": "Each is log₁₀ of a rate in s⁻¹, as ν exp(−E/kT) with that functional's energy. ν is 9.9 THz, the frequency in a sine-shaped well of the limiting hop's r²SCAN height, length and mass. That leaves out the entropy and the number of equivalent hops, which can add two or more decades, and an error of 0.1 eV is 0.75 decades at 400 °C.", "one interstitial's passages over the highest saddle": {"100 °C": {"r²SCAN": -10.5, "PBEsol": -12.0, "RPBE": -10.1, "optB86b-vdW": -11.2}, "400 °C": {"r²SCAN": -0.0, "PBEsol": -0.9, "RPBE": 0.2, "optB86b-vdW": -0.4}, "800 °C": {"r²SCAN": 4.8, "PBEsol": 4.3, "RPBE": 5.0, "optB86b-vdW": 4.6}}}, "the lowest form, in r²SCAN": {"form": "The guest lies off the sites, 2.11 Å from the nearest.", "guest's nearest atoms' distances, Å": {"C": [2.16, 2.17], "W": [2.37, 2.37, 2.37, 2.37, 2.37, 2.37]}, "guest's Bader charge, e": 0.76, "guest's Bader volume, Å³": 2.3, "guest's moment, μB": 0.0, "relaxation volume, Å³": 6.6, "atoms around the guest (x y z from it, Å)": "C 0.00 0.00 -2.16; C 0.00 0.00 2.17; W -0.98 1.70 -1.32; W -0.98 -1.70 -1.32; W 0.98 -1.70 1.32; W 1.97 0.00 -1.32; W -1.97 0.00 1.32; W 0.98 1.70 1.32; C -2.61 -1.51 0.00; C 0.00 -3.02 0.00; C -2.61 1.51 0.00; C 0.00 3.02 0.00; C 2.61 -1.51 0.00; C 2.61 1.51 0.00"}, "the highest saddle, in r²SCAN": {"on a hop in which": "the guest moves 3.02 Å", "guest's nearest atoms' distances, Å": {"C": [2.14, 2.32, 2.52], "W": [2.14, 2.27, 2.37, 2.5]}, "guest's Bader charge, e": 0.79, "guest's Bader volume, Å³": 2.5, "guest's moment, μB": 0.0, "relaxation volume, Å³": 10.0, "atoms around the guest (x y z from it, Å)": "C -0.17 1.31 1.69; W -1.80 -0.15 1.16; W 0.96 -0.14 -2.05; C -0.18 -1.58 1.69; W 1.75 1.50 0.55; W 1.70 -1.74 0.55; C 2.45 -0.14 -0.58; W -1.86 1.30 -1.78; C -2.87 -0.14 -0.58; W 0.78 -0.13 2.84; W -1.85 -1.57 -1.77; W -1.00 2.83 0.58; C -0.11 1.37 -3.01; W -1.00 -3.11 0.58; W 0.75 2.83 -1.76; C -0.11 -1.65 -3.01"}, "path": {"about": "Energies here are r²SCAN's with the quicker settings, over form A, which is the lowest with the final ones. These hops can be repeated without end, and each round advances the guest by 2.61 Å along [0 1 0] on average.", "forms": {"A": {"energy, eV": 0.0, "form": "The guest lies off the sites, 2.11 Å from the nearest."}, "B": {"energy, eV": 0.45, "form": "The guest lies off the sites, 2.1 Å from the nearest."}}, "hops": [{"from": "B", "to": "B", "in which": "the guest moves 3.02 Å", "top, eV": 1.73}]}, "run_times": ["r²SCAN relaxation of the perfect supercell, in our DFT code (108 atoms): 67 s on 16 vCPUs (AMD EPYC).", "r²SCAN single points at the full cutoff, on the fine mesh with a search for lower electronic states, and on the coarse mesh, in our DFT code, 4 runs (108 to 109 atoms): 390 to 873 s each on 32 vCPUs (AMD EPYC, AMD EPYC 9755, Intel Xeon).", "single points in PBEsol, RPBE, optB86b-vdW, in our DFT code, 2 runs (108 to 109 atoms): 149 to 410 s each on 8 vCPUs (AMD EPYC).", "relaxations of a reference crystal or molecule in each functional, in our DFT code, 8 runs (1 to 9 atoms): 4 to 70 s each on 8 vCPUs (AMD EPYC).", "a search for forms and paths with the learned potential PET-OMat-S 1.0, which only proposes structures (109 atoms): 1,592 s on 8 vCPUs (AMD EPYC).", "a stretch of the search for the lowest path, which is many r²SCAN relaxations and elastic bands, in our DFT code, 3 runs (109 atoms): 2 to 3,086 s each on 16 vCPUs (AMD EPYC, Intel Xeon)."]}